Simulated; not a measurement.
{"what": "One H atom of 5 eV hits a rearranged form of amorphous Al₂O₃ with F, along the normal, as an ion from a plasma would", "aimed_at": "a point 0.1 Å from the highest Al atom", "series": "Other records change one of the energy, the projectile, the angle, the aim and the surface.", "method": "Born–Oppenheimer dynamics on r²SCAN forces from plane-wave PAW DFT in VASP, at a cutoff of 400 eV, with the PAW files Al_GW, O_GW_new, H_GW and F_GW_new, the Γ point, Gaussian smearing of 0.08 eV and no dipole correction. Our script moved the atoms by velocity Verlet, with a varying time step. The slab was relaxed in r²SCAN, to forces of 0.04 eV/Å, and starts at rest, with no thermal or zero-point motion. The H arrives as a neutral atom with 5 eV far from the surface, and stands for an ion that has been neutralised on its way in. It starts spin-polarised, and the total spin is free to change. The atoms at the slab's back are on weak springs, with friction and a mass of at least 16 daltons, so that they take up the shock as a deep solid would. Atoms over 6.0 Å to the side of the first contact have a weaker friction, which takes up what would have spread sideways, unless the projectile has touched them or they're off their sites. Spin-polarised states are tried as atoms come loose. They're also tried every 70 steps while a bond is broken. From 28 fs on, up to 32 more trials come every four steps while a recoil of B, C, N, O, S, Se, Mo or W that has been torn from its bonds has no moment, or has come back with a high spin (when a lower one is tried), and up to 20 of them every ten steps while a bond is broken and there's no spin. A torn recoil counts as loose. If a trial's state is lower, and the atom or group that gains the moment is loose, that gets the difference back as motion, having been pulled back by too high a state. Otherwise the difference is lost. Whatever comes clear of the slab is taken out of the cell, and its energy is corrected for the rest of its way by calculating it and the slab apart. The run ends 60 fs after the last atom had 1 eV or was on its way out, or at a limit of time or steps. It goes on for up to 510 fs after the hardest collision while a halogen, or a projectile heavier than He, is driven in and most of the energy is potential, since it may then rebound. If a bond has changed, an atom other than H is over 2 Å from its place, or the slab has gained or lost an atom, it's then relaxed with its back held, which is a sudden quench.", "surface": "The slab was cut from a glass that the learned potential PET-MAD-S 1.6 quenched from the melt, and that r²SCAN+rVV10 relaxed to zero stress. Its lower part is held, and carries three split water molecules. That potential placed the water, and annealed the slab, and r²SCAN+rVV10 then chose among several forms. The top's F atoms took the places of the hydroxyls from four split water molecules. This is one patch of 1.1 nm² of one glass, whose sites differ from each other and from other patches'. All that, and any count in its name, describes the surface as it was first made. A further search with nothing added, on learned potentials and then in DFT, found a rearranged form, which is the start here. Its energy against the first, in eV a cell, is -1.16 in r²SCAN+rVV10, -1.45 in RPBE and -1.20 in rev-vdW-DF2. Back bonds broken: 5 Al–O and 3 Al–F. New ones: 3 Al–F and 3 Al–O. Some F has gone into the slab, down to 3.6 Å under its top cation. A real surface needn't have this form. For this impact it was repeated sideways, to 2 times the area. The cell is Al₇₂O₁₀₆F₁₆H₁₂, over 222 Å², and 11.4 Å thick. Here only 60 atoms count as its back, and the rest are free.", "known_errors": "This is one trajectory, and no yield or mean. The first collision changes smoothly with the aim and the energy, but what leaves and what damage stays can change wholly with a shift of a few tenths of an Å, as a real surface's vibrations would bring. The surface is undamaged, where one under a plasma is soon disordered. The electrons stay in their ground state, so an ion's neutralisation energy and any heating of the electrons are left out. Along the part of its path that lies no more than 1 Å outside the slab, Lindhard and Scharff's formula puts the projectile's loss to them at 0.6 eV (11% of its energy), which is only a rough guide for so slow an atom, and ignores the slab's gap, which should lessen it. The usual cells' sizes and frictions were tested with the learned potential NEP89 and a ZBL repulsion, on 780 impacts of Ar at 25 to 75 eV on 13 surfaces, against cells of about 800 to 1,500 atoms, which for the amorphous ones were wider but no deeper. The projectile's fate was the same in 97%, and the energy that it kept differed by a mean 0.4% of the impact's. Where either cell lost an atom off its top, both lost as many in about 70%. The counts of broken bonds differed by 28% of their mean. This sort of impact hasn't been checked against measurements.", "depths": "Depths count down from the host's top, which is the highest atom of its own elements in the slab at rest, outside any loose molecule, and are negative above that. Bonds are judged by distance.", "first_atoms_near_the_line_of_flight_in_r²SCAN": [{"atom": "F", "depth_Å": -1.32, "off_the_line_by_Å": 0.84, "bonded_to": "1 Al", "its_shortest_bond_Å": 1.64, "Bader_charge_e": -0.85}, {"atom": "Al", "depth_Å": 0.03, "off_the_line_by_Å": 0.1, "bonded_to": "3 O and 1 F", "its_shortest_bond_Å": 1.64, "Bader_charge_e": 2.48}, {"atom": "O", "depth_Å": 0.0, "off_the_line_by_Å": 1.89, "bonded_to": "3 Al", "its_shortest_bond_Å": 1.79, "Bader_charge_e": -1.66}, {"atom": "O", "depth_Å": 0.72, "off_the_line_by_Å": 1.57, "bonded_to": "3 Al", "its_shortest_bond_Å": 1.74, "Bader_charge_e": -1.63}], "outcome_in_r²SCAN": "The H is reflected, and keeps 4.28 eV (85.6% of its energy). Nothing else leaves within 94 fs. No bond is left broken or new.", "the_trajectory_in_r²SCAN": {"fs": 94, "steps": 127, "the_projectile's_greatest_depth_Å": -1.15, "its_closest_approaches_Å": {"Al": 1.32, "F": 1.03, "O": 1.68}, "what_came_clear": [{"what": "H", "through": "the top", "clear_after_fs": 32, "kinetic_energy_far_away_eV": 4.28, "degrees_from_the_normal": 55, "turned_by_degrees": 125, "cost_of_the_rest_of_its_way_when_taken_out_eV": 0.01}], "greatest_kinetic_energy_of_one_of_the_slab's_atoms_eV": {"Al": {"in_the_trajectory": 0.14, "from_a_head-on_collision_of_two_free_atoms": 0.69}, "O": {"in_the_trajectory": 0.1, "from_a_head-on_collision_of_two_free_atoms": 1.12}, "F": {"in_the_trajectory": 0.25, "from_a_head-on_collision_of_two_free_atoms": 0.96}}, "where_the_energy_is_at_the_end_eV": {"the_motion_of_all_that_left": 4.28, "the_motion_of_all_that_stayed": 0.25, "potential_energy": 0.44, "taken_up_by_friction": 0.01, "lost_in_changes_of_electronic_state": 0.0, "lost_by_the_total's_error": 0.01}, "some_steps": {"columns": ["fs", "the projectile's depth, Å", "its kinetic energy, eV", "its nearest atom, Å", "the slab's kinetic energy, eV", "the potential energy, eV"], "rows": [[0.3, -4.03, 5.01, "F 2.84", 0.0, -0.01], [2.3, -3.4, 4.99, "F 2.24", 0.0, 0.01], [4.4, -2.78, 4.76, "F 1.68", 0.0, 0.22], [6.5, -2.17, 3.99, "F 1.22", 0.01, 0.98], [9.1, -1.52, 2.78, "F 1.06", 0.11, 2.09], [11.4, -1.19, 2.31, "Al 1.32", 0.31, 2.35], [12.2, -1.15, 2.72, "Al 1.36", 0.38, 1.87], [14.7, -1.25, 3.99, "O 1.69", 0.41, 0.57], [19.2, -1.62, 4.1, "F 1.59", 0.3, 0.58], [23.8, -2.16, 3.67, "F 1.32", 0.32, 0.98], [26.1, -2.51, 4.11, "F 1.69", 0.36, 0.5], [30.5, -3.23, 4.3, "F 2.76", 0.44, 0.23], [72.8, null, null, null, 0.33, 0.37]]}}, "the_hardest_collision": {"about": "The step with the greatest force on the projectile, before anything had left. Its potential energy counts from the slab at rest and the projectile far away, and is a single point in each method on r²SCAN's structures.", "fs": 11.4, "depth_Å": -1.19, "nearest_atom": "Al", "distance_Å": 1.32, "r²SCAN_force_eV_per_Å": 8.7, "the_projectile's_kinetic_energy_eV": 2.31, "potential_energy_eV": {"r²SCAN": 2.35, "r²SCAN+rVV10": 2.32, "PBEsol": 2.21, "RPBE": 2.56, "HSE06": 2.52}, "the_methods'_spread": "0.35 eV, which is 7% of the impact's energy"}, "starting_structure": {"about": "36 atoms at and beneath the first contact, relaxed in r²SCAN. All places are in Cartesian Å, with x and y from the aim, and z from the host's top. The line of flight crosses x = y = 0 at z = -0.03.", "cell": [[10.29, 10.699, 0.0], [-10.437, 10.699, 0.0], [0.0, 0.0, 25.4]], "r²SCAN_gap_on_these_k-points_eV": 4.71, "atoms": ["F 0.84 -0.04 1.32", "F -3.97 0.48 1.28", "F -0.63 -3.35 0.71", "O -1.75 -0.73 0.00", "Al -0.09 -0.03 -0.03", "Al -3.21 0.27 -0.18", "F -0.14 4.09 -0.18", "Al -1.12 -2.36 -0.52", "O -0.24 1.56 -0.72", "O -2.91 1.94 -0.84", "Al -1.38 2.95 -0.97", "O 0.38 -1.46 -1.09", "O -4.14 -0.83 -1.27", "O -2.56 4.35 -1.28", "O -2.47 -3.30 -1.28", "O 4.67 1.48 -1.32", "O 1.94 2.93 -1.50", "Al -4.09 -2.59 -1.58", "Al -3.96 3.23 -1.60", "Al 0.94 4.45 -1.61", "Al 3.66 2.79 -1.72", "F 1.83 0.42 -1.94", "O -0.16 -4.71 -2.01", "Al 4.90 -0.02 -2.14", "Al 1.81 -1.39 -2.23", "Al 0.72 1.77 -2.27", "O 2.26 -3.10 -2.45", "O -0.38 3.31 -2.53", "O 3.66 -1.18 -2.54", "F -0.76 0.61 -2.94", "Al 1.06 -4.13 -3.15", "O -1.79 -2.10 -3.55", "O 0.89 -1.23 -3.78", "Al -0.81 -0.79 -3.98", "O 1.10 2.01 -4.11", "Al -0.14 3.32 -4.34"]}, "run_times": ["r²SCAN relaxation in VASP (206 atoms): 4,001 s on 32 vCPUs (AMD EPYC).", "single points of a free atom or molecule in VASP, in several spin states (r²SCAN) (1 atoms): 30 s on 16 vCPUs (AMD EPYC).", "a leg of a r²SCAN trajectory in VASP, 5 runs (207 atoms): 741 to 8,004 s each on 32 vCPUs (AMD EPYC, Intel Xeon).", "single points in VASP (r²SCAN, r²SCAN+rVV10, PBEsol, RPBE), 2 runs (206 to 207 atoms): 693 to 1,205 s each on 32 vCPUs (AMD EPYC).", "single points of a free atom or molecule in VASP, in several spin states (r²SCAN, r²SCAN+rVV10, PBEsol, RPBE) (1 atoms): 65 s on 16 vCPUs (AMD EPYC).", "r²SCAN single point in VASP, with Bader's charges by critic2 (206 atoms): 301 s on 32 vCPUs (AMD EPYC).", "single points in VASP (r²SCAN, HSE06), 2 runs (206 to 207 atoms): 2,192 to 4,051 s each on 32 vCPUs (AMD EPYC).", "single points of a free atom or molecule in VASP, in several spin states (r²SCAN, HSE06) (1 atoms): 119 s on 16 vCPUs (AMD EPYC)."]}